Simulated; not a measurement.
{"subject": "Diffusion of W along the coincidence interface of Ir(111) with Si-terminated 3C-SiC(111)", "series": ["Solutes and the host's own atoms diffusing along the coincidence interface of Ir(111) with Si-terminated 3C-SiC(111), in which the moving element changes", "Diffusion of W along interfaces of Ir (fcc), in which the liner or cap changes"], "method": "Plane-wave PAW r²SCAN, at a cutoff of 570 eV, with no spin–orbit coupling, zero-point energy, tunnelling or entropy. The periodic cell has 144 sites and one defect, 9.4 Å from its images. Its size is fixed, as are the atoms at its second interface, 13.2 Å away through the Ir and 10.3 Å on the other side. The perfect crystal's cell has 108 sites, and meshes that are about as dense. A learned potential proposed the defect's forms and the hops between them, some of several atoms at once, from 4.5 Å into the Ir, where heights are negative, to 1.0 Å beyond the interface. The guest wasn't tried on the sites of the SiC or inside that, where it may lie lower. An optimiser of ours then relaxed on r²SCAN's forces the forms that might be lowest, and the forms and saddles of the lowest routes, aiming at 0.03 eV/Å, on 6 k-points and with a Gaussian smearing of 0.25 eV. Those runs had no spin. It passed by those of the host's hops that the potential, corrected by the case's DFT results, put about 0.3 eV or more under their route's top. Hops in which atoms pass from site to site in a ring round the cell were left out. Each relaxed hop was traced from end to end, in steps that move no atom by more than about 1 Å, so a short one may have no points but its ends and its top. No frequencies were calculated. Each energy is a single point on 31 k-points, with a search for lower electronic states, extrapolated from a smearing of 0.15 eV. There the program solves a few k-points and interpolates to the rest, and the search's trials take a coarser mesh. The other methods are such single points on r²SCAN's deciding structures, on 31 k-points, scaled to their own volume of Ir: PBEsol (390 eV, lengths × 0.9959) and RPBE (390 eV, lengths × 1.011). Lengths, charges and moments are r²SCAN's. A route is a chain of hops that carries W on without end, at least partly along the named direction, and its migration barrier is its highest point over that defect's lowest form. A guest and its vacancy or extra atom travel together, within about half the cell's width, so routes on which they part are left out. Each activation energy counts from the lowest state in its own cell, so where the interface binds the mover it can have a higher one than the crystal and still carry more. An activation energy adds the cost of forming that defect from the lowest state of W in the same cell, with the host's atoms taken from or given to the perfect crystal.", "known_errors": "In random cases without a gap, a second search, twice as hard and on another potential, changed the easiest direction's value by 0.03 eV on average (2% of the mean value), and by over 0.1 eV in 4 of 32, and the other direction's by 0.02 eV on average (1% of the mean value), and by over 0.1 eV in 3 of 32. In tests, mostly of metals' grain boundaries, a new search in a cell of about twice the area changed the easiest direction's value by 0.15 eV on average (8% of the mean value), and by over 0.1 eV in 7 of 12, and the other direction's by 0.13 eV on average (6% of the mean value), and by over 0.1 eV in 3 of 11. One ordered boundary or interface at 0 K isn't a real one, which is more disordered and has many routes.", "lab_check": "This sort missed its lab check, of activation energies along wires' interfaces. Differences between liners or caps were off by 0.39 eV, or 128% of their measured size. Real liners and caps are often amorphous, and ours are crystals.", "clean_interface": {"method": "r²SCAN", "surface_cells_of_wire_and_partner": [4, 3], "angle_between_their_shortest_lattice_vectors_deg": 30.0, "wire_strain_percent": 0, "partner_principal_strains_percent": [1.9, 1.9], "wire_thickness_A": 13.2, "partner_thickness_A": 10.3, "wire_atoms_in_a_full_layer": 12, "wire_atoms_added_at_the_interface": 0, "wires_outer_layers": [{"atoms": 12, "spacing_from_the_partners_first_layer_A": 2.29}], "pairs_across_the_interface": {"Ir-C": {"shortest_A": 2.82}, "Ir-Si": {"shortest_A": 2.41, "within_3.02_A": {"pairs_per_nm2": 23.4, "mean_A": 2.69}}}, "work_of_separation_J_m2": 4.42, "work_of_parting_one_layer_within_the_wire_J_m2": 4.22, "found_by": "learned potentials' searches over translations and the number of the wire's atoms, with the lowest forms relaxed in r²SCAN. The orientation and termination were chosen, and the interface was kept sharp."}, "in_the_perfect_crystal": [{"defect": "W on a site", "searched": {"PET-MAD": {"starts": 5, "forms": 1}, "r²SCAN": {"forms": 1}}, "forms": [{"form": "A", "W": {"neighbours_A": {"Ir": [2.7, 2.7, 2.7, 2.7, 2.7, 2.7, 2.7, 2.7, 2.7, 2.7, 2.7, 2.7]}, "next_atom_beyond_those_A": 3.85, "Voronoi_volume_A3": 14.0, "from_the_nearest_Ir_site_A": 0.0, "Bader_charge_e": 1.37}, "over_the_lowest_form_eV": {"r²SCAN": 0.0}}], "lowest_form_over_the_lowest_state_of_W_here_eV": {"r²SCAN": 0.0, "PBEsol": 0.0, "RPBE": 0.0}}, {"defect": "W in place of Ir, with one Ir vacancy", "searched": {"PET-MAD": {"starts": 20, "forms": 6, "paths": 12}, "r²SCAN": {"forms": 3, "paths": 2}}, "forms": [{"form": "A", "W": {"neighbours_A": {"Ir": [2.68, 2.68, 2.68, 2.68, 2.71, 2.71, 2.71, 2.72, 2.72, 2.72, 2.72, 2.76]}, "next_atom_beyond_those_A": 3.82, "Voronoi_volume_A3": 14.0, "from_the_nearest_Ir_site_A": 0.04, "Bader_charge_e": 1.38}, "emptiest_Ir_site_before_it_was_emptied": {"neighbours_A": {"Ir": [2.72, 2.72, 2.72, 2.72, 2.72, 2.72, 2.72, 2.72, 2.72, 2.72, 2.72, 2.72]}, "next_atom_beyond_those_A": 3.84, "Voronoi_volume_A3": 14.2}, "nearest_atom_to_that_site_now_A": 2.68, "W_to_that_A": 5.39, "over_the_lowest_form_eV": {"r²SCAN": 0.0}}, {"form": "B", "W": {"neighbours_A": {"Ir": [2.7, 2.7, 2.7, 2.7, 2.7, 2.7, 2.7, 2.71, 2.71, 2.71, 2.71, 2.71]}, "next_atom_beyond_those_A": 3.84, "Voronoi_volume_A3": 14.0, "from_the_nearest_Ir_site_A": 0.0, "Bader_charge_e": 1.37}, "emptiest_Ir_site_before_it_was_emptied": {"neighbours_A": {"Ir": [2.72, 2.72, 2.72, 2.72, 2.72, 2.72, 2.72, 2.72, 2.72, 2.72, 2.72, 2.72]}, "next_atom_beyond_those_A": 3.84, "Voronoi_volume_A3": 14.2}, "nearest_atom_to_that_site_now_A": 2.66, "W_to_that_A": 7.19, "over_the_lowest_form_eV": {"r²SCAN": 0.06}}, {"form": "C", "W": {"neighbours_A": {"Ir": [2.66, 2.66, 2.66, 2.66, 2.69, 2.7, 2.71, 2.73, 2.73, 2.73, 2.73]}, "next_atom_beyond_those_A": 3.78, "Voronoi_volume_A3": 14.9, "from_the_nearest_Ir_site_A": 0.05, "Bader_charge_e": 1.37}, "emptiest_Ir_site_before_it_was_emptied": {"neighbours_A": {"Ir": [2.72, 2.72, 2.72, 2.72, 2.72, 2.72, 2.72, 2.72, 2.72, 2.72, 2.72, 2.72]}, "next_atom_beyond_those_A": 3.84, "Voronoi_volume_A3": 14.2}, "nearest_atom_to_that_site_now_A": 2.67, "W_to_that_A": 2.67, "over_the_lowest_form_eV": {"r²SCAN": 0.25}}], "lowest_form_over_the_lowest_state_of_W_here_eV": {"r²SCAN": 1.58, "PBEsol": 1.82, "RPBE": 1.5}, "main_hops": [{"hop": 1, "between_forms": ["C", "C"], "atoms_that_move_A": [["W", 2.62]], "W_at_the_top": {"neighbours_A": {"Ir": [2.46, 2.47, 2.47, 2.47, 2.93, 2.93, 2.93, 2.93]}, "next_atom_beyond_those_A": 3.59, "Voronoi_volume_A3": 17.6, "Bader_charge_e": 1.36}, "top_over_its_two_ends_eV": {"r²SCAN": [3.04, 3.04]}, "top_over_the_lowest_form_eV": {"r²SCAN": 3.29}}], "lowest_route_in_any_direction": {"hops_in_a_repeat": 4, "repeat_A": 2.72, "highest_hop": 1, "migration_barrier_eV": {"r²SCAN": 3.29, "PBEsol": 3.34, "RPBE": 3.08}}}, {"defect": "W as an interstitial, or on a site beside an interstitial Ir atom", "not_calculated": "The learned potential put this defect's forms, and any routes that it found, over 1 eV above another's."}], "at_the_interface": [{"defect": "W on a site", "searched": {"PET-MAD": {"starts": 20, "forms": 4}, "r²SCAN": {"forms": 2}}, "forms": [{"form": "A", "W": {"height_A": -3.3, "neighbours_A": {"Ir": [2.64, 2.66, 2.68, 2.69, 2.7, 2.71, 2.71, 2.72, 2.73, 2.73, 2.73, 2.74]}, "next_atom_beyond_those_A": 3.78, "Voronoi_volume_A3": 14.0, "from_the_nearest_Ir_site_A": 0.05, "Bader_charge_e": 1.38}, "over_the_lowest_form_eV": {"r²SCAN": 0.0}}], "lowest_form_over_the_lowest_state_of_W_here_eV": {"r²SCAN": 0.0, "PBEsol": 0.0, "RPBE": 0.0}}, {"defect": "W in place of Ir, with one Ir vacancy", "searched": {"PET-MAD": {"starts": 96, "forms": 65, "paths": 108}, "r²SCAN": {"forms": 19, "paths": 9, "further_tops_looked_at": 1}}, "forms": [{"form": "A", "W": {"height_A": -1.12, "neighbours_A": {"Ir": [2.66, 2.66, 2.66, 2.68, 2.68, 2.68, 2.83, 2.83, 2.83], "C": [2.71], "Si": [2.96, 2.97, 2.97]}, "next_atom_beyond_those_A": 3.86, "Voronoi_volume_A3": 14.8, "from_the_nearest_Ir_site_A": 0.04, "Bader_charge_e": 1.34}, "emptiest_Ir_site_before_it_was_emptied": {"height_A": -1.15, "neighbours_A": {"Ir": [2.67, 2.67, 2.67, 2.7, 2.7, 2.7, 2.77, 2.77, 2.77], "C": [2.82], "Si": [2.97, 2.97, 2.97]}, "next_atom_beyond_those_A": 3.84, "Voronoi_volume_A3": 14.8}, "nearest_atom_to_that_site_now_A": 2.6, "W_to_that_A": 5.44, "over_the_lowest_form_eV": {"r²SCAN": 0.0}}, {"form": "B", "W": {"height_A": -1.1, "neighbours_A": {"Ir": [2.67, 2.67, 2.67, 2.69, 2.69, 2.69, 2.79, 2.79, 2.79], "C": [2.68], "Si": [2.95, 2.95, 2.95]}, "next_atom_beyond_those_A": 3.88, "Voronoi_volume_A3": 14.7, "from_the_nearest_Ir_site_A": 0.05, "Bader_charge_e": 1.32}, "emptiest_Ir_site_before_it_was_emptied": {"height_A": -1.15, "neighbours_A": {"Ir": [2.67, 2.67, 2.67, 2.7, 2.7, 2.7, 2.77, 2.77, 2.77], "C": [2.82], "Si": [2.97, 2.97, 2.97]}, "next_atom_beyond_those_A": 3.84, "Voronoi_volume_A3": 14.8}, "nearest_atom_to_that_site_now_A": 2.64, "W_to_that_A": 5.44, "over_the_lowest_form_eV": {"r²SCAN": 0.04}}, {"form": "C", "W": {"height_A": -3.31, "neighbours_A": {"Ir": [2.64, 2.66, 2.68, 2.71, 2.71, 2.73, 2.73, 2.73, 2.73, 2.73, 2.73, 2.76]}, "next_atom_beyond_those_A": 3.77, "Voronoi_volume_A3": 14.1, "from_the_nearest_Ir_site_A": 0.04, "Bader_charge_e": 1.41}, "emptiest_Ir_site_before_it_was_emptied": {"height_A": -3.35, "neighbours_A": {"Ir": [2.69, 2.7, 2.7, 2.7, 2.7, 2.71, 2.71, 2.72, 2.73, 2.73, 2.73, 2.74]}, "next_atom_beyond_those_A": 3.8, "Voronoi_volume_A3": 14.2}, "nearest_atom_to_that_site_now_A": 2.59, "W_to_that_A": 5.43, "over_the_lowest_form_eV": {"r²SCAN": 0.08}}, {"form": "D", "W": {"height_A": -3.31, "neighbours_A": {"Ir": [2.61, 2.63, 2.64, 2.66, 2.68, 2.72, 2.73, 2.74, 2.75, 2.75, 2.77]}, "next_atom_beyond_those_A": 3.74, "Voronoi_volume_A3": 15.0, "from_the_nearest_Ir_site_A": 0.09, "Bader_charge_e": 1.37}, "emptiest_Ir_site_before_it_was_emptied": {"height_A": -3.37, "neighbours_A": {"Ir": [2.71, 2.71, 2.71, 2.71, 2.71, 2.71, 2.72, 2.72, 2.72, 2.73, 2.73, 2.73]}, "next_atom_beyond_those_A": 3.82, "Voronoi_volume_A3": 14.2}, "nearest_atom_to_that_site_now_A": 2.64, "W_to_that_A": 2.65, "over_the_lowest_form_eV": {"r²SCAN": 0.4}}, {"form": "E", "W": {"height_A": -3.28, "neighbours_A": {"Ir": [2.63, 2.65, 2.65, 2.67, 2.7, 2.71, 2.72, 2.73, 2.74, 2.74, 2.78]}, "next_atom_beyond_those_A": 3.7, "Voronoi_volume_A3": 15.0, "from_the_nearest_Ir_site_A": 0.1, "Bader_charge_e": 1.36}, "emptiest_Ir_site_before_it_was_emptied": {"height_A": -3.35, "neighbours_A": {"Ir": [2.69, 2.7, 2.7, 2.7, 2.7, 2.71, 2.71, 2.72, 2.73, 2.73, 2.73, 2.74]}, "next_atom_beyond_those_A": 3.8, "Voronoi_volume_A3": 14.2}, "nearest_atom_to_that_site_now_A": 2.61, "W_to_that_A": 2.67, "over_the_lowest_form_eV": {"r²SCAN": 0.6}}], "lowest_form_over_the_lowest_state_of_W_here_eV": {"r²SCAN": 1.24, "PBEsol": 1.45, "RPBE": 1.21}, "main_hops": [{"hop": 1, "between_forms": ["D", "E"], "atoms_that_move_A": [["W", 2.6]], "W_at_the_top": {"height_A": -3.15, "neighbours_A": {"Ir": [2.45, 2.46, 2.46, 2.57, 2.63, 2.79]}, "next_atom_beyond_those_A": 3.1, "Voronoi_volume_A3": 17.4, "Bader_charge_e": 1.38}, "top_over_its_two_ends_eV": {"r²SCAN": [2.74, 2.54]}, "top_over_the_lowest_form_eV": {"r²SCAN": 3.14}}], "lowest_route_along_[-101]": {"hops_in_a_repeat": 16, "repeat_A": {"[-101]": 2.72, "[1-21]": 4.71}, "highest_hop": 1, "migration_barrier_eV": {"r²SCAN": 3.14, "PBEsol": 3.27, "RPBE": 2.93}}, "lowest_route_along_[1-21]": {"hops_in_a_repeat": 16, "repeat_A": {"[-101]": 2.72, "[1-21]": 4.71}, "highest_hop": 1, "migration_barrier_eV": {"r²SCAN": 3.14, "PBEsol": 3.27, "RPBE": 2.93}}}, {"defect": "W as an interstitial, or on a site beside an interstitial Ir atom", "not_calculated": "The learned potential put this defect's forms, and any routes that it found, over 1 eV above another's."}], "result": {"in the perfect crystal": {"carried_in_r²SCAN_by": "W in place of Ir, with one Ir vacancy", "activation_energy_eV": {"r²SCAN": 4.87, "PBEsol": 5.16, "RPBE": 4.58}}, "along [-101]": {"carried_in_r²SCAN_by": "W in place of Ir, with one Ir vacancy", "activation_energy_eV": {"r²SCAN": 4.38, "PBEsol": 4.72, "RPBE": 4.14}}, "along [1-21]": {"carried_in_r²SCAN_by": "W in place of Ir, with one Ir vacancy", "activation_energy_eV": {"r²SCAN": 4.38, "PBEsol": 4.72, "RPBE": 4.14}}, "segregation_energy_eV_negative_if_bound": {"r²SCAN": -0.05, "PBEsol": -0.07, "RPBE": -0.06}, "easiest_top_over_the_lowest_state_in_the_perfect_crystal_eV": {"r²SCAN": 4.33, "PBEsol": 4.65, "RPBE": 4.08}, "easiest_direction_less_the_perfect_crystal_eV": {"r²SCAN": -0.48, "PBEsol": -0.44, "RPBE": -0.44}, "agreement": "The methods agree on the sign. In r²SCAN, PBEsol and RPBE the activation energy is lower along the interface. They span 0.04 eV, or 8% of the largest.", "with_the_segregation_energy_counted": {"about": "That difference plus the segregation energy is the change in the activation energy of the flux of W, while it's dilute and in equilibrium with the perfect crystal. A strongly bound one soon fills its sites, and then gains less.", "easiest_direction_less_the_perfect_crystal_eV": {"r²SCAN": -0.54, "PBEsol": -0.51, "RPBE": -0.5}, "agreement": "The methods agree on the sign. In r²SCAN, PBEsol and RPBE that flux has a lower activation energy along the interface. They span 0.04 eV, or 7% of the largest."}, "log10_rates": {"about": "The common logarithm of (kT/h) exp(−E/kT), per second, with that activation energy as E. The prefactor is assumed, and entropies and correlation are left out, so it may be off by a few powers of ten.", "at_100_C": {"easiest direction": {"r²SCAN": -46.3, "PBEsol": -50.9, "RPBE": -43.0, "spread": 7.9}, "perfect crystal": {"r²SCAN": -52.9, "PBEsol": -56.8, "RPBE": -49.0, "spread": 7.8}}, "at_400_C": {"easiest direction": {"r²SCAN": -19.6, "PBEsol": -22.2, "RPBE": -17.8, "spread": 4.4}, "perfect crystal": {"r²SCAN": -23.3, "PBEsol": -25.5, "RPBE": -21.1, "spread": 4.4}}}}, "structures": {"of": "W in place of Ir, with one Ir vacancy, at the interface, relaxed in r²SCAN", "cell_A": [[8.1561, 4.7089, 0.0], [-8.1561, 4.7089, 0.0], [0.0, 0.0, 23.4848]], "interface_at_z_A": 11.74, "symbols": "Si Si Si C C C Si Si Si C C C Si Si Si C C C Ir Ir Ir Ir Ir Ir Ir Ir Ir Ir Ir Ir Si Si Si C C C Si Si Si C C C Si Si Si C C C Si Si Si C C C Si Si Si C C C Si Si Si C C C Si Si Si C C C Si Si Si C C C Si Si Si C C C Ir Ir Ir Ir Ir Ir Ir Ir Ir Ir Ir Ir Ir Ir Ir Ir Ir Ir Ir Ir Ir Ir Ir Ir Ir Ir Ir Ir Ir Ir Ir Ir Ir Ir Ir Ir Ir Ir Ir Ir Ir Ir Ir Ir Ir Ir Ir Ir Ir Ir Ir Ir Ir Ir Ir Ir Ir Ir W", "lowest_form_A": [[2.73, 1.57, 20.45], [-2.7, 4.69, 20.45], [-0.01, 3.13, 20.45], [-1.8, 3.13, 20.97], [0.91, 1.56, 21.09], [0.91, 4.7, 21.06], [0.01, 6.28, 20.45], [-5.42, 9.4, 20.45], [-2.72, 7.84, 20.45], [-4.52, 7.84, 20.97], [-1.8, 6.27, 21.09], [-1.8, 9.41, 21.06], [5.45, 6.28, 20.45], [0.02, 9.4, 20.45], [2.71, 7.84, 20.45], [0.91, 7.84, 20.97], [3.63, 6.27, 21.09], [3.63, 9.41, 21.06], [0.9, 3.14, 23.01], [2.29, 0.78, 23.01], [4.99, 0.76, 23.01], [-1.8, 3.13, 23.06], [-1.82, 7.85, 23.01], [-0.43, 5.49, 23.01], [2.27, 5.46, 23.01], [-4.52, 7.84, 23.06], [3.62, 7.85, 23.01], [5.01, 5.49, 23.01], [7.7, 5.46, 23.01], [0.91, 7.84, 23.06], [2.83, 1.56, 12.89], [2.7, 4.66, 12.86], [-0.04, 3.22, 12.89], [-1.81, 3.12, 13.59], [0.92, 1.56, 13.33], [0.92, 4.7, 13.59], [0.92, 4.7, 15.45], [-1.81, 3.13, 15.44], [0.91, 1.56, 15.37], [-0.89, 1.56, 16.03], [-0.9, 4.7, 16.04], [1.82, 3.12, 16.03], [1.82, 3.12, 17.93], [-0.89, 1.56, 17.93], [-0.9, 4.7, 17.93], [-2.72, 4.71, 18.55], [0.02, 3.13, 18.55], [2.72, 1.55, 18.55], [0.09, 6.27, 12.89], [-0.05, 9.32, 12.89], [-2.75, 7.91, 12.89], [-4.53, 7.84, 13.59], [-1.8, 6.27, 13.4], [-1.81, 9.41, 13.59], [-1.81, 9.41, 15.45], [-4.52, 7.84, 15.44], [-1.8, 6.27, 15.39], [-3.61, 6.27, 16.04], [-3.62, 9.41, 16.05], [-0.9, 7.83, 16.04], [-0.9, 7.83, 17.93], [-3.61, 6.27, 17.93], [-3.62, 9.41, 17.93], [-5.44, 9.41, 18.55], [-2.7, 7.84, 18.55], [0.0, 6.26, 18.55], [5.49, 6.27, 12.86], [5.4, 9.34, 12.89], [2.71, 7.88, 12.86], [0.92, 7.84, 13.59], [3.63, 6.27, 13.43], [3.63, 9.4, 13.6], [3.64, 9.4, 15.45], [0.92, 7.84, 15.44], [3.63, 6.27, 15.38], [1.83, 6.27, 16.05], [1.81, 9.42, 16.03], [4.54, 7.83, 16.05], [4.54, 7.83, 17.93], [1.83, 6.27, 17.93], [1.81, 9.41, 17.93], [0.0, 9.41, 18.55], [2.74, 7.84, 18.55], [5.44, 6.26, 18.55], [2.27, 2.33, 1.75], [0.91, 4.7, 1.69], [-1.81, 4.71, 1.75], [-0.43, 2.34, 1.75], [3.63, 1.56, 3.96], [2.27, 3.91, 3.94], [-0.45, 3.91, 3.95], [0.91, 1.56, 3.98], [4.99, 0.78, 6.17], [-1.82, 3.14, 6.18], [0.93, 3.13, 6.18], [2.27, 0.76, 6.18], [-1.8, 4.7, 8.41], [-0.42, 2.34, 8.44], [2.26, 2.33, 8.44], [0.93, 4.72, 8.4], [-0.41, 3.86, 10.6], [3.57, 1.55, 10.6], [2.32, 4.02, 10.58], [-0.45, 7.04, 1.75], [-1.81, 9.4, 1.69], [-4.53, 9.42, 1.75], [-3.16, 7.05, 1.75], [0.92, 6.26, 3.94], [-0.44, 8.62, 3.96], [-3.16, 8.63, 3.94], [-1.81, 6.27, 3.97], [2.27, 5.49, 6.17], [-4.51, 7.85, 6.18], [-1.79, 7.84, 6.17], [-0.45, 5.48, 6.17], [-4.51, 9.43, 8.4], [-3.17, 7.04, 8.41], [-0.45, 7.06, 8.41], [-1.83, 9.41, 8.4], [-3.14, 8.57, 10.59], [-1.8, 6.27, 10.64], [0.86, 6.27, 10.59], [-0.42, 8.68, 10.6], [4.98, 7.04, 1.75], [3.63, 9.4, 1.69], [0.91, 9.42, 1.75], [2.28, 7.05, 1.75], [6.36, 6.27, 3.94], [4.98, 8.62, 3.94], [2.27, 8.63, 3.94], [3.63, 6.27, 3.98], [7.7, 5.5, 6.18], [0.92, 7.82, 6.18], [3.64, 7.84, 6.17], [4.99, 5.48, 6.17], [0.91, 9.43, 8.44], [2.29, 7.04, 8.4], [4.97, 7.05, 8.4], [3.64, 9.39, 8.4], [2.35, 8.53, 10.58], [6.24, 6.25, 10.58], [5.02, 8.67, 10.59], [0.91, 1.56, 10.63]], "top_of_the_easiest_route_A": [[2.73, 1.57, 20.45], [-2.7, 4.69, 20.45], [-0.01, 3.13, 20.45], [-1.8, 3.13, 20.97], [0.91, 1.56, 21.09], [0.91, 4.7, 21.06], [0.01, 6.28, 20.45], [-5.42, 9.4, 20.45], [-2.72, 7.84, 20.45], [-4.52, 7.84, 20.97], [-1.8, 6.27, 21.09], [-1.8, 9.41, 21.06], [5.45, 6.28, 20.45], [0.02, 9.4, 20.45], [2.71, 7.84, 20.45], [0.91, 7.84, 20.97], [3.63, 6.27, 21.09], [3.63, 9.41, 21.06], [0.9, 3.14, 23.01], [2.29, 0.78, 23.01], [4.99, 0.76, 23.01], [-1.8, 3.13, 23.06], [-1.82, 7.85, 23.01], [-0.43, 5.49, 23.01], [2.27, 5.46, 23.01], [-4.52, 7.84, 23.06], [3.62, 7.85, 23.01], [5.01, 5.49, 23.01], [7.7, 5.46, 23.01], [0.91, 7.84, 23.06], [2.81, 1.55, 12.85], [2.7, 4.62, 12.87], [-0.02, 3.18, 12.88], [-1.79, 3.13, 13.6], [0.92, 1.55, 13.4], [0.92, 4.69, 13.58], [0.92, 4.69, 15.44], [-1.8, 3.13, 15.46], [0.92, 1.56, 15.38], [-0.88, 1.56, 16.05], [-0.9, 4.7, 16.05], [1.82, 3.12, 16.04], [1.82, 3.12, 17.93], [-0.89, 1.56, 17.94], [-0.9, 4.7, 17.94], [-2.72, 4.7, 18.55], [0.02, 3.13, 18.55], [2.72, 1.55, 18.55], [0.09, 6.27, 12.88], [-0.03, 9.33, 12.87], [-2.73, 7.9, 12.88], [-4.51, 7.83, 13.57], [-1.78, 6.29, 13.46], [-1.79, 9.4, 13.6], [-1.8, 9.4, 15.45], [-4.52, 7.83, 15.43], [-1.79, 6.28, 15.41], [-3.6, 6.27, 16.05], [-3.62, 9.41, 16.04], [-0.89, 7.83, 16.05], [-0.89, 7.83, 17.94], [-3.61, 6.27, 17.94], [-3.62, 9.41, 17.93], [-5.43, 9.41, 18.55], [-2.7, 7.84, 18.55], [0.01, 6.26, 18.55], [5.53, 6.26, 12.89], [5.43, 9.4, 12.97], [2.71, 7.9, 12.87], [0.93, 7.84, 13.57], [3.64, 6.26, 13.41], [3.63, 9.42, 13.6], [3.63, 9.41, 15.46], [0.92, 7.84, 15.44], [3.64, 6.26, 15.39], [1.83, 6.27, 16.04], [1.82, 9.41, 16.05], [4.54, 7.83, 16.04], [4.54, 7.83, 17.94], [1.83, 6.27, 17.93], [1.82, 9.41, 17.94], [0.0, 9.41, 18.56], [2.74, 7.84, 18.55], [5.44, 6.26, 18.55], [2.26, 2.34, 1.74], [0.91, 4.7, 1.67], [-1.81, 4.71, 1.75], [-0.43, 2.34, 1.76], [3.62, 1.56, 3.92], [2.26, 3.91, 3.93], [-0.46, 3.92, 3.94], [0.91, 1.55, 3.97], [4.98, 0.8, 6.16], [-1.82, 3.17, 6.26], [0.9, 3.13, 6.16], [2.26, 0.76, 6.17], [-0.44, 2.34, 8.39], [2.25, 2.28, 8.36], [0.9, 4.67, 8.36], [-0.45, 3.83, 10.59], [0.94, 1.48, 10.58], [3.6, 1.47, 10.51], [2.29, 3.88, 10.6], [-0.45, 7.04, 1.74], [-1.81, 9.41, 1.69], [-4.53, 9.43, 1.76], [-3.15, 7.05, 1.74], [0.91, 6.26, 3.94], [-0.45, 8.62, 3.93], [-3.16, 8.62, 3.93], [-1.8, 6.26, 3.95], [2.27, 5.5, 6.17], [-4.56, 7.84, 6.17], [-1.78, 7.83, 6.14], [-0.45, 5.47, 6.16], [-4.56, 9.38, 8.39], [-3.17, 7.13, 8.29], [-0.44, 7.0, 8.35], [-1.77, 9.38, 8.38], [-3.12, 8.51, 10.59], [-1.86, 6.06, 10.4], [0.81, 6.2, 10.58], [-0.42, 8.6, 10.59], [4.98, 7.05, 1.74], [3.63, 9.4, 1.68], [0.91, 9.42, 1.74], [2.28, 7.05, 1.76], [6.34, 6.27, 3.95], [4.99, 8.63, 3.95], [2.28, 8.62, 3.94], [3.64, 6.27, 3.98], [7.69, 5.5, 6.17], [0.93, 7.85, 6.19], [3.64, 7.87, 6.21], [4.98, 5.46, 6.17], [0.92, 9.39, 8.37], [2.26, 7.04, 8.39], [4.97, 6.95, 8.39], [2.34, 8.54, 10.56], [3.6, 6.2, 10.6], [6.32, 6.2, 10.61], [5.03, 8.46, 10.85], [-3.18, 4.69, 8.59]]}, "run_times": ["search for forms and paths on the learned potential PET-MAD, 15 runs (107 to 144 atoms): 2 to 2,574 s each on 8 vCPUs (AMD EPYC, Intel Xeon).", "search for forms and paths on the learned potential PET-MAD, 2 runs (143 to 145 atoms): 770 to 5,481 s each on 16 vCPUs (Intel Xeon).", "force constants on the learned potential PET-MAD, from which DFT's optimiser starts, 8 runs (143 to 144 atoms): 50 to 235 s each on 8 vCPUs (AMD EPYC, Intel Xeon).", "r²SCAN relaxations of forms, paths and saddles in the DFT code, 9 runs (143 to 144 atoms): 23 to 147 s each on one H100.", "r²SCAN single point, with a search for lower electronic states, in the DFT code, 12 runs (107 to 144 atoms): 41 to 66 s each on one H100.", "PBEsol stresses of the perfect crystal, for its lattice, in the DFT code (1 atoms): 5 s on 16 vCPUs (AMD EPYC).", "PBEsol single point, with a search for lower electronic states, in the DFT code, 7 runs (107 to 144 atoms): 20 to 48 s each on one H100.", "RPBE stresses of the perfect crystal, for its lattice, in the DFT code (1 atoms): 5 s on 16 vCPUs (AMD EPYC).", "RPBE single point, with a search for lower electronic states, in the DFT code, 7 runs (107 to 144 atoms): 21 to 29 s each on one H100.", "r²SCAN single point, with a search for lower electronic states, in the DFT code, 2 runs (108 to 144 atoms): 42 to 49 s each on one H200.", "PBEsol single point, with a search for lower electronic states, in the DFT code, 2 runs (108 to 144 atoms): 110 to 323 s each on 16 vCPUs (AMD EPYC).", "RPBE single point, with a search for lower electronic states, in the DFT code, 2 runs (108 to 144 atoms): 113 to 300 s each on 16 vCPUs (AMD EPYC).", "r²SCAN relaxations of forms, paths and saddles in the DFT code, 6 runs (107 to 108 atoms): 486 to 1,107 s each on 8 vCPUs (AMD EPYC 9755)."]}